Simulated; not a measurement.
{"series": "The 180° wall on (100), with the tetragonal pattern reversed and the polar layers in register, moving so that the threefold oxygens pass through the cations' plane, into the next tetrahedron along c, in bulk ZrO₂ that is strained across its polar axis", "what_changes": "the biaxial strain", "about": "These values are gathered from the members' own records, and the series may have further members that aren't given here. A pair of members is compared in the methods that have both. The methods disagree on it if two put it in opposite orders, each by more than any stated margin, and it's otherwise too close to tell if one is within that margin. Signs are counted likewise. A percentage is null where the mean size is within the margin. Agreement between methods doesn't show that they're right.", "quantities": [{"quantity": "the wall's energy, in mJ/m²", "methods_and_checks": ["Plane-wave PAW DFT at 0 K in the DFT code. r²SCAN+rVV10, r²SCAN and PBEsol each have their own structures, and the LDA and HSE06 are single points on the first's, scaled to their own lattices. No directly measured wall energy was found to check these against."], "members": [{"member": "−3%", "r²SCAN+rVV10": 86.6, "r²SCAN": 105.8, "PBEsol": 90.0, "LDA": 89.3, "HSE06": 128.3}, {"member": "−2%", "r²SCAN+rVV10": 142.2, "r²SCAN": 161.9, "PBEsol": 144.5, "LDA": 146.5, "HSE06": 187.1}, {"member": "−1%", "r²SCAN+rVV10": 190.0, "r²SCAN": 211.2, "PBEsol": 190.9, "LDA": 192.9, "HSE06": 238.5}, {"member": "0%", "r²SCAN+rVV10": 232.6, "r²SCAN": 256.4, "PBEsol": 231.2, "LDA": 231.0, "HSE06": 284.7}, {"member": "+1%", "r²SCAN+rVV10": 273.3, "r²SCAN": 301.5, "PBEsol": 269.1, "LDA": 259.9, "HSE06": 334.7}, {"member": "+2%", "r²SCAN+rVV10": 316.1, "r²SCAN": 352.0, "PBEsol": 312.7, "LDA": 286.5, "HSE06": 384.3}], "agreement": {"margin": 2.0, "all methods": {"on_each_member's_sign": {"agree": 6, "disagree": 0}, "on_each_pair's_order": {"agree": 15, "disagree": 0}}, "r²SCAN against r²SCAN+rVV10": {"on_each_member's_sign": {"agree": 6, "disagree": 0}, "on_each_pair's_order": {"agree": 15, "disagree": 0}, "mean_difference": 24.7, "mean_absolute_difference_as_percent_of_the_mean_size": 11.9, "mean_absolute_difference_in_changes_between_members_as_percent_of_their_mean_size": 7.0}, "PBEsol against r²SCAN+rVV10": {"on_each_member's_sign": {"agree": 6, "disagree": 0}, "on_each_pair's_order": {"agree": 15, "disagree": 0}, "mean_difference": -0.4, "mean_absolute_difference_as_percent_of_the_mean_size": 1.3, "mean_absolute_difference_in_changes_between_members_as_percent_of_their_mean_size": 3.6}, "LDA against r²SCAN+rVV10": {"on_each_member's_sign": {"agree": 6, "disagree": 0}, "on_each_pair's_order": {"agree": 15, "disagree": 0}, "mean_difference": -5.78, "mean_absolute_difference_as_percent_of_the_mean_size": 4.4, "mean_absolute_difference_in_changes_between_members_as_percent_of_their_mean_size": 14.1}, "HSE06 against r²SCAN+rVV10": {"on_each_member's_sign": {"agree": 6, "disagree": 0}, "on_each_pair's_order": {"agree": 15, "disagree": 0}, "mean_difference": 52.8, "mean_absolute_difference_as_percent_of_the_mean_size": 25.5, "mean_absolute_difference_in_changes_between_members_as_percent_of_their_mean_size": 11.7}}}, {"quantity": "the barrier to one step of the whole wall, in mJ/m²", "methods_and_checks": ["Plane-wave PAW DFT at 0 K in the DFT code. r²SCAN+rVV10, r²SCAN and PBEsol each have their own structures, and the LDA and HSE06 are single points on the first's, scaled to their own lattices. These barriers are for a periodic cell, and none has been checked against a measurement. In AlN eight defects' effects on one changed by 100% of their mean size, on average, in a cell of twice the area."], "members": [{"member": "−3%", "r²SCAN+rVV10": 51.7, "r²SCAN": 44.7, "PBEsol": 53.7, "LDA": 68.0, "HSE06": 46.4}, {"member": "−2%", "r²SCAN+rVV10": 38.8, "r²SCAN": 34.8, "PBEsol": 42.6, "LDA": 52.4, "HSE06": 38.1}, {"member": "−1%", "r²SCAN+rVV10": 30.0, "r²SCAN": 27.3, "PBEsol": 34.0, "LDA": 41.1, "HSE06": 30.9}, {"member": "0%", "r²SCAN+rVV10": 23.7, "r²SCAN": 22.0, "PBEsol": 26.9, "LDA": 31.6, "HSE06": 27.3}, {"member": "+1%", "r²SCAN+rVV10": 19.4, "r²SCAN": 18.4, "PBEsol": 22.1, "LDA": 26.2, "HSE06": 21.3}, {"member": "+2%", "r²SCAN+rVV10": 16.3, "r²SCAN": 13.4, "PBEsol": 13.9, "LDA": 22.4, "HSE06": 17.9}], "agreement": {"margin": 2.0, "all methods": {"on_each_member's_sign": {"agree": 6, "disagree": 0}, "on_each_pair's_order": {"agree": 15, "disagree": 0}}, "r²SCAN against r²SCAN+rVV10": {"on_each_member's_sign": {"agree": 6, "disagree": 0}, "on_each_pair's_order": {"agree": 15, "disagree": 0}, "mean_difference": -3.22, "mean_absolute_difference_as_percent_of_the_mean_size": 10.7, "mean_absolute_difference_in_changes_between_members_as_percent_of_their_mean_size": 15.4}, "PBEsol against r²SCAN+rVV10": {"on_each_member's_sign": {"agree": 6, "disagree": 0}, "on_each_pair's_order": {"agree": 15, "disagree": 0}, "mean_difference": 2.22, "mean_absolute_difference_as_percent_of_the_mean_size": 10.1, "mean_absolute_difference_in_changes_between_members_as_percent_of_their_mean_size": 15.7}, "LDA against r²SCAN+rVV10": {"on_each_member's_sign": {"agree": 6, "disagree": 0}, "on_each_pair's_order": {"agree": 15, "disagree": 0}, "mean_difference": 10.3, "mean_absolute_difference_as_percent_of_the_mean_size": 34.4, "mean_absolute_difference_in_changes_between_members_as_percent_of_their_mean_size": 30.9}, "HSE06 against r²SCAN+rVV10": {"on_each_member's_sign": {"agree": 6, "disagree": 0}, "on_each_pair's_order": {"agree": 15, "disagree": 0}, "mean_difference": 0.333, "mean_absolute_difference_as_percent_of_the_mean_size": 7.8, "mean_absolute_difference_in_changes_between_members_as_percent_of_their_mean_size": 21.9}}}]}